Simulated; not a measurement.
{"series": "Reactions with (CH3)3CNH2 in the gas: protolysis, by its H–(CH3)3CNH, at a precursor's dmap", "what_changes": "the precursor, which may be a fragment of one or the product of its earlier exchanges, and may never have been made", "about": "These values are gathered from the members' own records, and the series may have further members that aren't given here. A pair of members is compared in the methods that have both. The methods disagree on it if two put it in opposite orders, each by more than any stated margin, and it's otherwise too close to tell if one is within that margin. Signs are counted likewise. A percentage is null where the mean size is within the margin. Agreement between methods doesn't show that they're right.", "quantities": [{"quantity": "the reaction's enthalpy at 298 K, in kJ/mol", "methods_and_checks": ["Single points in def2-TZVPD in PySCF, on ωB97X-D3(BJ) structures (or in a few cases ωB97X-V's) that the learned potential OrbMol-v2 proposed, with harmonic thermal terms. Each is one reaction of free molecules in the gas, which was listed by rule, and the pair may react faster in another way. Against measurements on small molecules, ωB97M-V missed three of our five marks. Its reaction enthalpies are off by 7 kJ/mol on average (8%) in 27 cases with no transition metal, which passed, and by 20 (24%) in 14 with one, which missed. Its 16 rates of abstraction are off threefold on average, which passed. Its 12 other rates are off twentyfold, and their changes between like cases by 106%, which missed. The worst are its only two of transition metals: Ti(NMe2)4 with NH3 is ten million times too slow, for no known reason, and Fe(CO)4 with H2, which changes spin, 20,000 times too fast. Its 20 activation energies are off by 7 kJ/mol (42%), which missed. In that order CCSD(T), which lacks that Ti case, is off by 6%, 16%, elevenfold, eightfold and 21%. Four more cases have no calculated rate. Nearly all the rates are of silanes and germanes, and none is of Mo, W, Ru, Rh or Ir, nor of an exchange between centres, a silylation, an addition to an oxo or a transfer of O."], "members": [{"member": "Cu(dmap)2 + (CH3)3CNH2 → Cu((CH3)3CNH)(dmap) + Hdmap (dmap is 1-dimethylamino-2-propoxide, C5H12NO)", "ωB97M-V": 101.5, "PW6B95-D3(BJ)": 95.0, "PBE0-D3(BJ)": 91.0, "r²SCAN-D4": 90.4}, {"member": "Ni(dmap)2 + (CH3)3CNH2 → Ni((CH3)3CNH)(dmap) + Hdmap (dmap is 1-dimethylamino-2-propoxide, C5H12NO) (Ni((CH3)3CNH)(dmap) as a triplet)", "note": "Its own record has doubts.", "ωB97M-V": 107.0, "PW6B95-D3(BJ)": 101.3, "PBE0-D3(BJ)": 89.6, "r²SCAN-D4": 106.6}], "agreement": {"margin": 4.0, "all methods": {"on_each_member's_sign": {"agree": 2, "disagree": 0}, "on_each_pair's_order": {"agree": 0, "disagree": 0, "too_close_to_tell": 1}}, "PW6B95-D3(BJ) against ωB97M-V": {"on_each_member's_sign": {"agree": 2, "disagree": 0}, "on_each_pair's_order": {"agree": 1, "disagree": 0}, "mean_difference": -6.1, "mean_absolute_difference_as_percent_of_the_mean_size": 5.9, "mean_absolute_difference_in_changes_between_members_as_percent_of_their_mean_size": 14.5}, "PBE0-D3(BJ) against ωB97M-V": {"on_each_member's_sign": {"agree": 2, "disagree": 0}, "on_each_pair's_order": {"agree": 0, "disagree": 0, "too_close_to_tell": 1}, "mean_difference": -14.0, "mean_absolute_difference_as_percent_of_the_mean_size": 13.4, "mean_absolute_difference_in_changes_between_members_as_percent_of_their_mean_size": 125.5}, "r²SCAN-D4 against ωB97M-V": {"on_each_member's_sign": {"agree": 2, "disagree": 0}, "on_each_pair's_order": {"agree": 1, "disagree": 0}, "mean_difference": -5.75, "mean_absolute_difference_as_percent_of_the_mean_size": 5.5, "mean_absolute_difference_in_changes_between_members_as_percent_of_their_mean_size": 194.5}}}]}